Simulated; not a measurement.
{"series": "Paramagnetic defects on a site of N in β-Si₃N₄, at the charge +1", "what_changes": "what is there (a small v is a vacancy)", "about": "These values are gathered from the members' own records, and the series may have further members that aren't given here. A pair of members is compared in the methods that have both. The methods disagree on it if two put it in opposite orders, each by more than any stated margin, and it's otherwise too close to tell if one is within that margin. Signs are counted likewise. A percentage is null where the mean size is within the margin. Agreement between methods doesn't show that they're right.", "quantities": [{"quantity": "the principal hyperfine coupling of ¹⁴N, for the shell and along the axis where it's largest in HSE06, in MHz", "methods_and_checks": ["These are calculated by DFT in VASP, in HSE06, a dielectric-dependent PBE0, r²SCAN and PBEsol, all at HSE06's static structure, with no spin–orbit coupling. Even in the hybrids, a small isotropic part can be off by tens of per cent or more for that reason, as each record's tests on radicals show. Each cell has one k-point. For the same spin density a coupling goes as 1/S. Against measured couplings, HSE06's median error in size was 7% for nuclei other than transition-metal guests' own, which passed our check, and 39% for those, which missed it: d³ and d⁵ ions were too small, and the d⁷ and d⁸ ions of Co, Ni and Cu too large."], "members": [{"member": "As_N, S = 1/2", "note": "on site 1 of N's 2 kinds (3 Si at a mean 1.73 Å in the crystal); never the lowest charge", "HSE06": 31.5, "DD-PBE0": 31.4, "r²SCAN": 35.1, "PBEsol": 28.8}, {"member": "P_N, S = 1/2", "note": "on site 1 of N's 2 kinds (3 Si at a mean 1.73 Å in the crystal); never the lowest charge", "HSE06": 29.6, "DD-PBE0": 29.5, "r²SCAN": 32.9, "PBEsol": 27.0}, {"member": "Sb_N, S = 1/2", "note": "on site 2 of N's 2 kinds (3 Si at a mean 1.74 Å in the crystal); never the lowest charge", "HSE06": 37.4, "DD-PBE0": 37.4, "r²SCAN": 40.7, "PBEsol": 32.5}], "agreement": {"margin": 1.0, "all methods": {"on_each_member's_sign": {"agree": 3, "disagree": 0}, "on_each_pair's_order": {"agree": 3, "disagree": 0}}, "DD-PBE0 against HSE06": {"on_each_member's_sign": {"agree": 3, "disagree": 0}, "on_each_pair's_order": {"agree": 3, "disagree": 0}, "mean_difference": -0.0667, "mean_absolute_difference_as_percent_of_the_mean_size": 0.2, "mean_absolute_difference_in_changes_between_members_as_percent_of_their_mean_size": 1.3}, "r²SCAN against HSE06": {"on_each_member's_sign": {"agree": 3, "disagree": 0}, "on_each_pair's_order": {"agree": 3, "disagree": 0}, "mean_difference": 3.4, "mean_absolute_difference_as_percent_of_the_mean_size": 10.4, "mean_absolute_difference_in_changes_between_members_as_percent_of_their_mean_size": 3.8}, "PBEsol against HSE06": {"on_each_member's_sign": {"agree": 3, "disagree": 0}, "on_each_pair's_order": {"agree": 3, "disagree": 0}, "mean_difference": -3.4, "mean_absolute_difference_as_percent_of_the_mean_size": 10.4, "mean_absolute_difference_in_changes_between_members_as_percent_of_their_mean_size": 29.5}}}, {"quantity": "the principal hyperfine coupling of ²⁹Si, for the shell and along the axis where it's largest in HSE06, in MHz", "methods_and_checks": ["These are calculated by DFT in VASP, in HSE06, a dielectric-dependent PBE0, r²SCAN and PBEsol, all at HSE06's static structure, with no spin–orbit coupling. Even in the hybrids, a small isotropic part can be off by tens of per cent or more for that reason, as each record's tests on radicals show. Each cell has one k-point. For the same spin density a coupling goes as 1/S. Against measured couplings, HSE06's median error in size was 7% for nuclei other than transition-metal guests' own, which passed our check, and 39% for those, which missed it: d³ and d⁵ ions were too small, and the d⁷ and d⁸ ions of Co, Ni and Cu too large."], "members": [{"member": "As_N, S = 1/2", "note": "on site 1 of N's 2 kinds (3 Si at a mean 1.73 Å in the crystal); never the lowest charge", "HSE06": 22.7, "DD-PBE0": 22.5, "r²SCAN": 22.9, "PBEsol": 15.6}, {"member": "P_N, S = 1/2", "note": "on site 1 of N's 2 kinds (3 Si at a mean 1.73 Å in the crystal); never the lowest charge", "HSE06": 22.9, "DD-PBE0": 22.9, "r²SCAN": 22.4, "PBEsol": 16.3}, {"member": "Sb_N, S = 1/2", "note": "on site 2 of N's 2 kinds (3 Si at a mean 1.74 Å in the crystal); never the lowest charge", "HSE06": -28.2, "DD-PBE0": -27.9, "r²SCAN": -36.5, "PBEsol": -41.0}], "agreement": {"margin": 1.0, "all methods": {"on_each_member's_sign": {"agree": 3, "disagree": 0}, "on_each_pair's_order": {"agree": 2, "disagree": 0, "too_close_to_tell": 1}}, "DD-PBE0 against HSE06": {"on_each_member's_sign": {"agree": 3, "disagree": 0}, "on_each_pair's_order": {"agree": 2, "disagree": 0, "too_close_to_tell": 1}, "mean_difference": 0.0333, "mean_absolute_difference_as_percent_of_the_mean_size": 0.7, "mean_absolute_difference_in_changes_between_members_as_percent_of_their_mean_size": 1.0}, "r²SCAN against HSE06": {"on_each_member's_sign": {"agree": 3, "disagree": 0}, "on_each_pair's_order": {"agree": 2, "disagree": 0, "too_close_to_tell": 1}, "mean_difference": -2.87, "mean_absolute_difference_as_percent_of_the_mean_size": 12.2, "mean_absolute_difference_in_changes_between_members_as_percent_of_their_mean_size": 16.6}, "PBEsol against HSE06": {"on_each_member's_sign": {"agree": 3, "disagree": 0}, "on_each_pair's_order": {"agree": 2, "disagree": 0, "too_close_to_tell": 1}, "mean_difference": -8.83, "mean_absolute_difference_as_percent_of_the_mean_size": 35.9, "mean_absolute_difference_in_changes_between_members_as_percent_of_their_mean_size": 12.1}}}]}